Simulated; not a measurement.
{"property": "binding of a point defect to a dislocation", "host": "Mo", "host_structure": "bcc", "dislocation": "⟨100⟩ edge dislocation", "burgers_vector": "⟨100⟩, 3.13 Å long", "line": "⟨011⟩", "glide_plane": "{011}", "defect": "interstitial H", "series": ["Interstitials at the ⟨100⟩ edge dislocation in Mo, by defect", "Interstitial H at the dislocations of Mo, by dislocation", "Interstitial H at the ⟨100⟩ edge dislocation in bcc elements, by host"], "definition": "The defect's energy in the perfect crystal less that at its best place found at the core, each over the same cell without it, so that a positive value means attraction. The defect is defined by the atoms added and removed, and may take any shape.", "cell": "A periodic cell of 588 atoms, 8.9 Å long along the line, has two straight dislocations of opposite sign. Each lies 20 Å from the nearest other, and the cell was strained to cancel its mean normal stresses across the line, which leaves shear stresses of up to 0.5 GPa. One dislocation takes the defect.", "method": "Plane-wave PAW DFT in our DFT code, at 0 K, with no vibrations or spin–orbit coupling. Every run has a cutoff of 330 eV (the middle of its fade, and below the program's default for many elements) and Gaussian smearing of 0.25 eV. PBEsol relaxed the structures, at its own lattice. The values in r²SCAN and RPBE are single points on those, scaled to each one's own volume. Each supercell's energy follows our DFT code's search for lower electronic states, magnetic ones included. The reference is a perfect supercell of 252 atoms with the same length along the line. Forces are under 0.02 eV/Å, with the atoms over 11 Å across the line from the defect held, on a 1×1×2 k-mesh that is shifted by a quarter step. Half-shifted meshes of 2×2×7 and 3×3×7 in the two cells, run from the same moments with no new search, change PBEsol's binding by -0.03 eV, which is added to each method's value. They also decide between places within 0.08 eV.", "search": "At the core the learned potential PET-MAD made 88 relaxations, from unlike hollows and other places and from random leaps. DFT relaxed 4 structures: the lowest of those. The perfect crystal was searched likewise, with 1 in DFT.", "known_errors": "This kind of calculation narrowly missed its check against measurements. r²SCAN gave 9 of 13 bindings within a factor of 1.5 (median error 18%), while H in Al, N in Fe, O in Ta and Ag in Al were 36 to 70% too weak. Differences between like cases had 13 of 16 signs right, but a median error of 53%, where 50% was allowed. That covers only the hosts Al, Fe, Ni, Cu, Ag, Ta and W. In a test with embedded-atom potentials, this cell bound a vacancy 3% more strongly in W and 0% more strongly in Fe than a cell over twice as wide. In 5 DFT repeats, a line at least half as long again changed the binding by 0.015 eV (3%) on average. In 11 random cases, a search twice as wide and from another seed changed none by over 0.03 eV (3%). On nine bindings in Al, Cu, Mo and W, eight of them in smaller cells, r²SCAN in VASP differed by 0.012 eV (2%) on average, and by at most 0.035 eV (9%). On 27 in Al, Nb and Ta it differed by 0.029 eV (4%) on average, and most for Fe, whose moments differed too: by 0.12 eV (14%) in Ta, and by 0.23 eV in Nb, where our DFT code found no binding. In 58 tests of r²SCAN, PBEsol and RPBE on small cells, these settings gave forces within 0.5% of those at 600 eV with the default cores.", "binding_energy_eV": {"PBEsol": 1.14, "r²SCAN": 1.14, "RPBE": 1.05}, "agreement": "All find attraction. They span 0.09 eV, or 8% of their mean size.", "by_place": {"about": "PBEsol's binding at each unlike place that it relaxed, on the relaxations' mesh, plus the finer meshes' change of the best place's binding. So the other rows can be 0.1 eV off.", "columns": ["x from the core's middle (Å)", "y", "the clean site's volume (% over the crystal's)", "nearest atoms", "binding (eV)"], "rows": [[0.0, 1.8, 13.5, "4 Mo at 1.94–2.00 Å", 1.14], [-1.0, 1.1, 15.3, "4 Mo at 1.94–2.39 Å", 1.0], [1.0, 1.2, 14.0, "4 Mo at 1.95–2.39 Å", 0.94]]}, "structures_in_PBEsol": {"about": "Of the main states. Atoms are given in Å from the guest, with z along the line, and at the core y normal to {011}. The crystal's nearest neighbours are 2.71 Å apart. An interstitial's clean site is the six nearest atoms of the clean cell. A Löwdin charge depends on its basis, and suits only a comparison of the two places.", "clean_core": {"atoms_unlike_the_crystal's_by_common_neighbour_analysis_in_4.43_ang_of_line": {"other": 12}}, "at_the_core": {"ang_from_the_core's_middle": 1.8, "side": "away from the extra half-plane (stretched)", "clean_site's_Voronoi_volume_percent_over_the_crystal's": 13.5, "nearest_atoms": "4 Mo at 1.94–2.00 Å", "host_atoms_that_moved_over_0.3_bonds": 0, "Lowdin_charge_e": -0.17, "moment_added_to_the_cell_muB": 0.0, "atoms": ["H 0.00 0.00 0.00", "Mo -0.86 1.31 1.14", "Mo 0.99 1.30 -1.11", "Mo -1.52 -0.58 -1.15", "Mo 1.45 -0.78 1.15", "Mo 2.71 1.44 1.12", "Mo -0.66 -3.02 -1.11", "Mo 3.08 -0.69 -1.10", "Mo -3.13 -0.55 1.11", "Mo 0.72 -3.19 1.10", "Mo -2.88 1.56 -1.11", "Mo -0.66 1.21 -3.32", "Mo 0.91 1.28 3.31", "Mo -2.05 -2.86 1.11", "Mo -1.49 -0.56 3.34", "Mo 1.42 -0.78 -3.33", "Mo 0.80 3.48 1.11", "Mo -0.88 3.47 -1.11", "Mo 2.10 -3.03 -1.11"]}, "in_the_perfect_crystal": {"nearest_atoms": "4 Mo at 1.82–1.83 Å", "host_atoms_that_moved_over_0.3_bonds": 0, "Lowdin_charge_e": -0.13, "moment_added_to_the_cell_muB": 0.0, "atoms": ["H 0.00 0.00 0.00", "Mo 1.63 0.58 0.58", "Mo 0.00 0.57 -1.73", "Mo -1.63 0.58 0.58", "Mo 0.00 -1.74 0.57", "Mo 0.00 0.55 2.78", "Mo 0.00 2.78 0.55", "Mo -1.58 -1.67 -1.67", "Mo 1.58 -1.67 -1.67", "Mo 1.57 2.77 -1.66", "Mo -1.57 2.77 -1.66", "Mo 3.13 0.55 -1.66", "Mo -3.14 0.55 -1.66", "Mo -1.57 -1.67 2.77", "Mo 1.57 -1.67 2.77", "Mo 3.13 -1.67 0.55", "Mo -3.14 -1.67 0.55"]}}, "run_times": ["PBEsol relaxation of the host alone in the dipole's cell, with a search for lower electronic states, in our DFT code (588 atoms): 166 s on one H200.", "a search of a defect's sites and shapes, with the learned potential PET-MAD, 2 runs (252 to 588 atoms): 247 to 413 s each on 16 vCPUs (AMD EPYC, Intel Xeon).", "PBEsol relaxation of the defect in the dipole's cell, with a search for lower electronic states, in our DFT code, 4 runs (589 atoms): 165 to 184 s each on one H100.", "PBEsol single point of the host alone in the dipole's cell, on a finer mesh, in our DFT code (588 atoms): 70 s on one H200.", "PBEsol single point of the defect in the dipole's cell, on a finer mesh, in our DFT code (589 atoms): 91 s on one H100.", "r²SCAN single point of the defect in the dipole's cell, with a search for lower electronic states, in our DFT code (589 atoms): 251 s on one H100.", "r²SCAN single point of the host alone in the dipole's cell, with a search for lower electronic states, in our DFT code (588 atoms): 254 s on one H200.", "RPBE single point of the defect in the dipole's cell, with a search for lower electronic states, in our DFT code (589 atoms): 138 s on one H100.", "RPBE single point of the host alone in the dipole's cell, with a search for lower electronic states, in our DFT code (588 atoms): 136 s on one H200.", "PBEsol relaxation of the host alone in the perfect supercell, with a search for lower electronic states, in our DFT code (252 atoms): 1,207 s on 16 vCPUs (AMD EPYC).", "PBEsol relaxation of the defect in the perfect supercell, with a search for lower electronic states, in our DFT code (253 atoms): 36 s on one H100.", "PBEsol single point of the host alone in the perfect supercell, on a finer mesh, in our DFT code (252 atoms): 23 s on one H200.", "PBEsol single point of the defect in the perfect supercell, on a finer mesh, in our DFT code (253 atoms): 26 s on one H100.", "r²SCAN single point of the defect in the perfect supercell, with a search for lower electronic states, in our DFT code (253 atoms): 52 s on one H100.", "r²SCAN single point of the host alone in the perfect supercell, with a search for lower electronic states, in our DFT code (252 atoms): 2,073 s on 16 vCPUs (AMD EPYC).", "RPBE single point of the defect in the perfect supercell, with a search for lower electronic states, in our DFT code (253 atoms): 32 s on one H100.", "RPBE single point of the host alone in the perfect supercell, with a search for lower electronic states, in our DFT code (252 atoms): 1,298 s on 16 vCPUs (AMD EPYC)."]}